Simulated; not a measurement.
{"formula": "RaPt2O6", "space_group": "P-31m", "property": "Bader charges", "method": {"name": "r²SCAN, with Bader's analysis of the density", "program": "our DFT code", "known_error": "In our tests on over 100 crystals, our DFT code's and VASP's mean charges of an element differed by 0.01 e in the median, and by about 0.3 e at most, in perchlorates, where our DFT code's match a calculation with all the electrons."}, "notes": ["A Bader charge is not an oxidation state: in a salt it's usually smaller, and in an alloy it also counts how the atoms share the space.", "Our own script averages the atoms' charges, and gives any maximum of the density on a bond between two like atoms of a non-metal or metalloid to those atoms.", "Electrons between the atoms, as in an electride, count as an atom's unless the density has a maximum there.", "The values leave out spin–orbit coupling.", "The remaining notes are on the crystal's structure and ground state.", "Nearly all the compounds of Ra from which the hull is built are copies of like elements' compounds, so a missing competing phase is likelier than usual.", "Without a U, r²SCAN can turn an insulating oxide or halide with moments into a metal.", "The magnetic orders were compared without spin–orbit coupling, which is strong on Pt, and can change which is lowest.", "r²SCAN can give a metal moments that are too large, or that the real one lacks, and can choose the wrong order."], "structure": {"cell": {"a": 5.286, "c": 5.905}, "sites": [["Ra", "1a", 0, 0, 0], ["Pt", "2d", "1/3", "2/3", 0.5], ["O", "6k", 0.3798, 0, 0.3158]], "relaxed_in": "r²SCAN", "starting_structure": "a guess, made by putting other elements into another crystal's structure, with its cell estimated from like compounds, by learned potentials and a fit to DFT's volumes"}, "values": {"mean_charges_e": {"Ra": 1.75, "Pt": 1.82, "O": -0.9}, "mean_basin_volumes_Å3": {"Ra": 30.1, "Pt": 12.1, "O": 14.6}}, "ground_state": {"method": "r²SCAN", "program": "our DFT code", "energy_above_hull_meV_per_atom": 18, "magnetic_order": "antiferromagnetic"}, "notes_on_the_results": {"notes": ["The remaining notes are on the crystal's structure and ground state.", "Spin–orbit coupling takes the ground state's density of states at the Fermi level from 0.09 to 0.41 per eV per atom."]}, "run_times": {"this_property": ["Our DFT code, r²SCAN single point with Bader charges (18 atoms, 384 k-points, spin-polarised): 38 s on 16 vCPUs (Intel Xeon)."]}}